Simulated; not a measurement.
{"formula": "Ca2AgGa7", "space_group": "P4mm", "property": "orbital make-up of the electronic states", "method": {"name": "r²SCAN, with Löwdin's projections of the states", "program": "our DFT code", "known_error": "In our tests on 61 crystals, our DFT code and VASP agreed within 0.05 eV on a centre and 1 point on a share nine times in ten, but another choice of orbitals often changes a share by 10 to 60% of itself, and typically moves a centre by 0.1 eV, or by 0.3 for an early metal's d and 0.7 for a metal's p."}, "notes": ["Our DFT code projects the states on free atoms' orbitals, made orthogonal by Löwdin's method, and our own script averages over energy, so counts and shares are approximate.", "A shell's centre is the mean energy of the middle 80% of its filled states, over all its element's atoms, and its marks are the means around their 10% and 90% points. Its count includes its share of the bonds, so a formally empty shell has one too.", "Energies are from the Fermi level, and states are counted down to −12 eV, or −17 for Ga 4s and Ga 4p. A shell may have gaps between its marks, so its centre is a mean and needn't be a level. Weight in a distant band can pull a mark far out, and the centre too.", "Densities of states are of both spins, and are converged to about 5%, except beside narrow peaks and in dips. Those at the Fermi level are averaged over about 0.1 eV, so beside a steep edge they take in its tail.", "The rest of the states lies in shells that aren't named, such as most elements' outer s, or in no orbital, as between the atoms. Most metals' empty p shells aren't projected on, so their neighbours' counts and shares take in part of that weight.", "The empty d shell of Ca is projected on for the shares, and not for the counts.", "The d shell of Ca is wide enough to take in part of the neighbours' states, so its weight at the Fermi level can be too high."], "values": {"filled_shells": {"Ag 4d": {"electrons_per_atom": 9.7, "centre_eV": -5.58, "lower_mark_eV": -6.3, "upper_mark_eV": -4.6}, "Ga 4s": {"electrons_per_atom": 1.1, "centre_eV": -6.6, "lower_mark_eV": -10.2, "upper_mark_eV": -2.0}, "Ga 4p": {"electrons_per_atom": 2.3, "centre_eV": -3.51, "lower_mark_eV": -8.4, "upper_mark_eV": -0.8}}, "states_at_the_fermi_level_per_eV_per_atom": 0.22, "mean_states_per_eV_per_atom_in_ranges_from_the_fermi_level": {"−1.5 to 0 eV": 0.33, "−0.3 to 0 eV": 0.23, "0 to 0.3 eV": 0.23, "0 to 1.5 eV": 0.29}, "shares_at_the_fermi_level_percent": {"Ga 4p": 63, "Ca 3d": 16, "Ga 4s": 14, "Ag 4d": 2, "the rest": 5}, "states_at_the_fermi_level_per_eV_per_atom_of_its_element": {"Ca 3d": 0.17, "Ag 4d": 0.044, "Ga 4s": 0.043, "Ga 4p": 0.19}}, "structure": {"cell": {"a": 4.193, "c": 11.271}, "sites": [["Ca", "1a", 0, 0, 0], ["Ca", "1b", 0.5, 0.5, 0.4992], ["Ag", "1a", 0, 0, 0.3866], ["Ga", "1a", 0, 0, 0.6119], ["Ga", "1b", 0.5, 0.5, 0.1067], ["Ga", "1b", 0.5, 0.5, 0.8877], ["Ga", "2c", 0.5, 0, 0.2431], ["Ga", "2c", 0.5, 0, 0.7512]], "relaxed_in": "r²SCAN", "starting_structure": "a guess, made by putting other elements into another crystal's structure, and relaxing or resizing it with learned potentials"}, "ground_state": {"method": "r²SCAN", "program": "our DFT code", "energy_above_hull_meV_per_atom": 3, "magnetic_order": "none"}, "notes_on_the_results": {"notes": ["Within 1.5 eV of the Fermi level the density of states, per eV and atom and averaged over about 0.1 eV, is highest (0.60) at the upper end of that range. Within 1.5 eV of the Fermi level it is lowest (0.16) at +0.45 eV."]}, "run_times": {"this_property": ["Our DFT code, r²SCAN single point with density of states, 2 runs (10 atoms, 324 k-points, 1,536-point k-mesh for the density of states): 29 to 43 s each on 16 vCPUs (AMD EPYC).", "Of these, the runs added for the analysis of the shells (methods run: r²SCAN) used 11 vCPU-minutes.", "Of these, the runs added for the analysis of the Fermi level (methods run: r²SCAN) used 7.7 vCPU-minutes.", "A calculation may also rest on runs that weren't added for it."]}}